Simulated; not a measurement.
{"material": "Fm-3m GeTe(100) on P-1 Nb₂Se₉(001)", "family": "junctions of semiconductors and insulators", "design": {"substrate": "Nb2Se9", "film": "GeTe Fm-3m", "fit": 1}, "method": "Our DFT code. r²SCAN+rVV10 with PAW at 480 eV and a dipole correction, on two stoichiometric slabs that meet at one interface, in vacuum. A metal's slab is about 12 Å thick, and another's about 18 to 22 Å, or less in the densest crystals. The learned potential PET-MAD, with D3, thins the strained film, relaxes each slab's far face, and searches the placings of a few stored endings. It moves a magnetic metal, and some other magnets, only as a whole, and those thin as a usual metal does. For up to three pairs of endings, DFT then relaxes up to 6 Å on each side of the interface, with the rest of the film rigid, and the same atoms of each slab alone. The values are those of the pair with the highest work of separation less the cost of its two cuts, which is the potential's less what the bare slabs gain in DFT. Band edges are the unstrained bulk crystals' in HSE06, plus spin–orbit shifts from r²SCAN in VASP where an element is as heavy as Cu (in a magnet, only with Se, Br, Te or I). They are lined up by the atoms' potentials in each slab's middle, and followed to the interface along any field there. Where a metal's carriers enter r²SCAN's own bands, they are read just behind the relaxed atoms. The crystals were relaxed once beforehand in VASP's r²SCAN+rVV10, and PET-MAD ranked their faces.", "check_against_measurements": {"summary": "The valence offsets were compared with published measurements on 103 pairs, whatever face was measured, and the conduction offsets on 40, many of them derived from measured gaps. They were 0.91 and 0.93 eV off (root mean square). Half of the valence offsets were within 0.38 eV, but 19 missed by over 1 eV, and the worst by 3.9 eV. Sorted afterwards, those with a face that is said to be made neutral by a partly filled plane, or with a warning of a field, did no better than predicting no change, and those with a gap of over 6 eV were about 1.2 eV off. The work and the dipole are unchecked. About a fifth of the library was added after this comparison: most of its magnets, ordered alloys and semimetals, every crystal of over 24 atoms, and those with Pr, Nd or a noble gas.", "properties": {"valence offset": {"bar": "missed, with a mean error in a change of 0.92 eV, against a bar of 0.35 and 1.76 for predicting no change", "least_change_taken_as_resolved": "0.95 eV"}, "conduction offset": {"bar": "missed, with a mean error in a change of 0.70 eV, against a bar of 0.35 and 1.42 for predicting no change", "least_change_taken_as_resolved": "0.95 eV"}}}, "known_limit": "Our DFT code often warns that a k-mesh, which is shifted off Γ, lacks the crystal's symmetry. For 107 bulk crystals with that warning, the HSE06 gaps were within 0.1 eV of VASP's. Its effect on the slabs is untested.", "no_result": "In the learned potential PET-MAD the two crystals' atoms mix at once, so the search found no abrupt interface.", "run_times": ["r²SCAN+rVV10 potentials and edges of a bulk crystal in our DFT code, 2 runs (2 to 22 atoms): 3 to 24 s each on 16 vCPUs (AMD EPYC).", "HSE06 band edges of a bulk crystal in our DFT code (22 atoms): 25 s on 60 vCPUs (AMD EPYC).", "HSE06 band edges of a bulk crystal in our DFT code (2 atoms): 5 s on 16 vCPUs (AMD EPYC)."]}